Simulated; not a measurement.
{"series": "Ordered monolayers: R = ethyl; R–SH → RS* + H*", "what_changes": "the face", "about": "These values are gathered from the members' own records, and the series may have further members that aren't given here. A pair of members is compared in the methods that have both. The methods disagree on it if two put it in opposite orders, each by more than any stated margin, and it's otherwise too close to tell if one is within that margin. Signs are counted likewise. A percentage is null where the mean size is within the margin. Agreement between methods doesn't show that they're right.", "quantities": [{"quantity": "the energy of the equation, per molecule, in eV", "methods_and_checks": ["Plane-wave PAW DFT in VASP 6.6.1, at 0 K with no vibrations. rev-vdW-DF2 relaxed the structures, and r²SCAN+rVV10, optB88-vdW and BEEF-vdW are single points on those. Each member's value is that of its density nearest to close packing, of up to three, leaving out any so crowded that a sparser layer is over 0.1 eV lower per molecule and lower even per area, and if possible any with an unbound molecule. Its note gives that density, which also moves its values. These calculations missed our marks against measured monolayers, as their changes of work function are off by 69 to 87%, mostly too negative, and their energies are unchecked. A second, harder search of 55 random layers found a packing over 0.1 eV lower for 3 of them, by up to 0.3 eV (16%). It moved their changes of work function, which depend strongly on the packing, by about 0.14 eV (12%) on average, and by up to 1.6 eV."], "members": [{"member": "bare AlN(10-10)", "note": "At 4.32 molecules per nm².", "rev-vdW-DF2": -3.05, "r²SCAN+rVV10": -3.24, "optB88-vdW": -3.16, "BEEF-vdW": -2.79}, {"member": "bare Cu₂O(111)", "note": "At 4.84 molecules per nm². The molecules have pulled 2 Cu a cell out of the face, so they may go on to etch it.", "rev-vdW-DF2": -1.79, "r²SCAN+rVV10": -1.93, "optB88-vdW": -1.88, "BEEF-vdW": -1.53}, {"member": "bare GaN(10-10)", "note": "At 4.06 molecules per nm².", "rev-vdW-DF2": -2.8, "r²SCAN+rVV10": -3.01, "optB88-vdW": -2.94, "BEEF-vdW": -2.53}, {"member": "bare anatase TiO₂(101)", "note": "At 5.17 molecules per nm². Protons moved as it relaxed. In each cell the molecules have given 1 to the face, where by the equation they give 2. The values are of the relaxed structure.", "rev-vdW-DF2": -0.85, "r²SCAN+rVV10": -0.97, "optB88-vdW": -0.99, "BEEF-vdW": -0.49}, {"member": "bare monoclinic HfO₂(-111)", "note": "At 4.58 molecules per nm². Protons moved as it relaxed. In each cell the molecules have given 1 to the face, where by the equation they give 2. The values are of the relaxed structure.", "rev-vdW-DF2": -1.29, "r²SCAN+rVV10": -1.45, "optB88-vdW": -1.39, "BEEF-vdW": -0.88}, {"member": "bare monoclinic HfO₂(001)", "note": "At 3.79 molecules per nm².", "rev-vdW-DF2": -1.49, "r²SCAN+rVV10": -1.72, "optB88-vdW": -1.59, "BEEF-vdW": -0.98}, {"member": "bare monoclinic WO₃(001)", "note": "At 3.69 molecules per nm². Protons moved as it relaxed. In each cell the molecules have given none to the face, where by the equation they give 2. The values are of the relaxed structure.", "rev-vdW-DF2": -1.1, "r²SCAN+rVV10": -1.19, "optB88-vdW": -1.25, "BEEF-vdW": -0.68}, {"member": "bare monoclinic ZrO₂(-111)", "note": "At 4.51 molecules per nm². Protons moved as it relaxed. In each cell the molecules have given 1 to the face, where by the equation they give 2. The values are of the relaxed structure.", "rev-vdW-DF2": -1.21, "r²SCAN+rVV10": -1.35, "optB88-vdW": -1.31, "BEEF-vdW": -0.81}, {"member": "bare rutile TiO₂(110)", "note": "At 3.49 molecules per nm². Protons moved as it relaxed. In each cell the molecules have given 1 to the face, where by the equation they give 2. The values are of the relaxed structure.", "rev-vdW-DF2": -1.02, "r²SCAN+rVV10": -1.14, "optB88-vdW": -1.15, "BEEF-vdW": -0.61}, {"member": "bare wurtzite ZnO(10-10)", "note": "At 4.47 molecules per nm².", "rev-vdW-DF2": -1.88, "r²SCAN+rVV10": -2.06, "optB88-vdW": -2.01, "BEEF-vdW": -1.62}, {"member": "bare α-Al₂O₃(0001)", "note": "At 5.11 molecules per nm².", "rev-vdW-DF2": -1.55, "r²SCAN+rVV10": -1.62, "optB88-vdW": -1.68, "BEEF-vdW": -1.34}], "agreement": {"margin": 0.1, "all methods": {"on_each_member's_sign": {"agree": 11, "disagree": 0}, "on_each_pair's_order": {"agree": 49, "disagree": 0, "too_close_to_tell": 6}}, "r²SCAN+rVV10 against rev-vdW-DF2": {"on_each_member's_sign": {"agree": 11, "disagree": 0}, "on_each_pair's_order": {"agree": 51, "disagree": 0, "too_close_to_tell": 4}, "mean_difference": -0.15, "mean_absolute_difference_as_percent_of_the_mean_size": 9.2, "mean_absolute_difference_in_changes_between_members_as_percent_of_their_mean_size": 7.4}, "optB88-vdW against rev-vdW-DF2": {"on_each_member's_sign": {"agree": 11, "disagree": 0}, "on_each_pair's_order": {"agree": 50, "disagree": 0, "too_close_to_tell": 5}, "mean_difference": -0.12, "mean_absolute_difference_as_percent_of_the_mean_size": 7.3, "mean_absolute_difference_in_changes_between_members_as_percent_of_their_mean_size": 3.0}, "BEEF-vdW against rev-vdW-DF2": {"on_each_member's_sign": {"agree": 11, "disagree": 0}, "on_each_pair's_order": {"agree": 50, "disagree": 0, "too_close_to_tell": 5}, "mean_difference": 0.343, "mean_absolute_difference_as_percent_of_the_mean_size": 20.9, "mean_absolute_difference_in_changes_between_members_as_percent_of_their_mean_size": 13.8}}}, {"quantity": "the change of work function, in eV", "methods_and_checks": ["Plane-wave PAW DFT in VASP 6.6.1, at 0 K with no vibrations. rev-vdW-DF2 relaxed the structures, and r²SCAN+rVV10, optB88-vdW and BEEF-vdW are single points on those. Each member's value is that of its density nearest to close packing, of up to three, leaving out any so crowded that a sparser layer is over 0.1 eV lower per molecule and lower even per area, and if possible any with an unbound molecule. Its note gives that density, which also moves its values. These calculations missed our marks against measured monolayers, as their changes of work function are off by 69 to 87%, mostly too negative, and their energies are unchecked. A second, harder search of 55 random layers found a packing over 0.1 eV lower for 3 of them, by up to 0.3 eV (16%). It moved their changes of work function, which depend strongly on the packing, by about 0.14 eV (12%) on average, and by up to 1.6 eV."], "members": [{"member": "bare AlN(10-10)", "note": "At 4.32 molecules per nm².", "rev-vdW-DF2": -0.52, "r²SCAN+rVV10": -0.47, "optB88-vdW": -0.5, "BEEF-vdW": -0.38}, {"member": "bare Cu₂O(111)", "note": "At 4.84 molecules per nm². The molecules have pulled 2 Cu a cell out of the face, so they may go on to etch it.", "rev-vdW-DF2": -1.43, "r²SCAN+rVV10": -1.45, "optB88-vdW": -1.43, "BEEF-vdW": -1.32}, {"member": "bare GaN(10-10)", "note": "At 4.06 molecules per nm².", "rev-vdW-DF2": -0.91, "r²SCAN+rVV10": -0.85, "optB88-vdW": -0.9, "BEEF-vdW": -0.78}, {"member": "bare anatase TiO₂(101)", "note": "At 5.17 molecules per nm². Protons moved as it relaxed. In each cell the molecules have given 1 to the face, where by the equation they give 2. The values are of the relaxed structure.", "rev-vdW-DF2": -1.38, "r²SCAN+rVV10": -1.35, "optB88-vdW": -1.38, "BEEF-vdW": -1.32}, {"member": "bare monoclinic HfO₂(-111)", "note": "At 4.58 molecules per nm². Protons moved as it relaxed. In each cell the molecules have given 1 to the face, where by the equation they give 2. The values are of the relaxed structure.", "rev-vdW-DF2": -0.96, "r²SCAN+rVV10": -0.93, "optB88-vdW": -0.95, "BEEF-vdW": -0.88}, {"member": "bare monoclinic HfO₂(001)", "note": "At 3.79 molecules per nm².", "rev-vdW-DF2": -1.55, "r²SCAN+rVV10": -1.54, "optB88-vdW": -1.55, "BEEF-vdW": -1.47}, {"member": "bare monoclinic WO₃(001)", "note": "At 3.69 molecules per nm². Protons moved as it relaxed. In each cell the molecules have given none to the face, where by the equation they give 2. The values are of the relaxed structure.", "rev-vdW-DF2": -1.95, "r²SCAN+rVV10": -1.98, "optB88-vdW": -1.96, "BEEF-vdW": -1.93}, {"member": "bare monoclinic ZrO₂(-111)", "note": "At 4.51 molecules per nm². Protons moved as it relaxed. In each cell the molecules have given 1 to the face, where by the equation they give 2. The values are of the relaxed structure.", "rev-vdW-DF2": -1.44, "r²SCAN+rVV10": -1.44, "optB88-vdW": -1.43, "BEEF-vdW": -1.35}, {"member": "bare rutile TiO₂(110)", "note": "At 3.49 molecules per nm². Protons moved as it relaxed. In each cell the molecules have given 1 to the face, where by the equation they give 2. The values are of the relaxed structure.", "rev-vdW-DF2": -1.29, "r²SCAN+rVV10": -1.28, "optB88-vdW": -1.29, "BEEF-vdW": -1.23}, {"member": "bare wurtzite ZnO(10-10)", "note": "At 4.47 molecules per nm².", "rev-vdW-DF2": -0.84, "r²SCAN+rVV10": -0.77, "optB88-vdW": -0.83, "BEEF-vdW": -0.71}, {"member": "bare α-Al₂O₃(0001)", "note": "At 5.11 molecules per nm².", "rev-vdW-DF2": 0.51, "r²SCAN+rVV10": 0.64, "optB88-vdW": 0.53, "BEEF-vdW": 0.65}], "agreement": {"margin": 0.3, "all methods": {"on_each_member's_sign": {"agree": 11, "disagree": 0}, "on_each_pair's_order": {"agree": 41, "disagree": 0, "too_close_to_tell": 14}}, "r²SCAN+rVV10 against rev-vdW-DF2": {"on_each_member's_sign": {"agree": 11, "disagree": 0}, "on_each_pair's_order": {"agree": 41, "disagree": 0, "too_close_to_tell": 14}, "mean_difference": 0.0309, "mean_absolute_difference_as_percent_of_the_mean_size": 3.4, "mean_absolute_difference_in_changes_between_members_as_percent_of_their_mean_size": 7.3}, "optB88-vdW against rev-vdW-DF2": {"on_each_member's_sign": {"agree": 11, "disagree": 0}, "on_each_pair's_order": {"agree": 42, "disagree": 0, "too_close_to_tell": 13}, "mean_difference": 0.00636, "mean_absolute_difference_as_percent_of_the_mean_size": 0.7, "mean_absolute_difference_in_changes_between_members_as_percent_of_their_mean_size": 1.5}, "BEEF-vdW against rev-vdW-DF2": {"on_each_member's_sign": {"agree": 11, "disagree": 0}, "on_each_pair's_order": {"agree": 42, "disagree": 0, "too_close_to_tell": 13}, "mean_difference": 0.0945, "mean_absolute_difference_as_percent_of_the_mean_size": 8.1, "mean_absolute_difference_in_changes_between_members_as_percent_of_their_mean_size": 6.4}}}]}